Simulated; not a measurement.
{"material": "I4/mmm Ca₄As₂O(001) on R-3 BaSnF₆(10-10)", "family": "junctions of semiconductors and insulators", "design": {"substrate": "BaSnF6", "film": "Ca4As2O", "fit": 1}, "method": "One abrupt interface between two stoichiometric slabs in vacuum, at 0 K, with the film strained to the substrate. Indices are on the axes of each space group's standard setting. Each crystal was relaxed beforehand in r²SCAN+rVV10 in VASP. The learned potential PET-MAD ranked its faces and endings, and with D3 chose the arrangement, and but for magnetic metals and some other magnets set the film's thinning and inner displacements and each slab's far face, which DFT holds as they are. r²SCAN+rVV10 in our DFT code (PAW, 480 eV, dipole correction) relaxed up to 6 Å on each side of the interface, and the same atoms of each slab alone, for up to three pairs of endings. The values are those of the pair with the highest work of separation less the cost of its two cuts, which is the potential's less what the bare slabs gain in DFT. Band edges are those of the unstrained bulk crystals in HSE06, plus any spin–orbit shift from r²SCAN in VASP, lined up by the atoms' potentials in each slab's middle, and followed to the interface along any field there.", "check_against_measurements": {"summary": "The valence offsets were compared with published measurements on 103 pairs, whatever face was measured, and the conduction offsets on 40, many of them derived from measured gaps. They were 0.91 and 0.93 eV off (root mean square). Half of the valence offsets were within 0.38 eV, but 19 missed by over 1 eV, and the worst by 3.9 eV. Sorted afterwards, those with a face that is said to be made neutral by a partly filled plane, or with a warning of a field, did no better than predicting no change, and those with a gap of over 6 eV were about 1.2 eV off. The work and the dipole are unchecked. About a fifth of the library was added after this comparison: most of its magnets, ordered alloys and semimetals, every crystal of over 24 atoms, and those with Pr, Nd or a noble gas.", "properties": {"valence offset": {"bar": "missed, with a mean error in a change of 0.92 eV, against a bar of 0.35 and 1.76 for predicting no change", "least_change_taken_as_resolved": "0.95 eV"}, "conduction offset": {"bar": "missed, with a mean error in a change of 0.70 eV, against a bar of 0.35 and 1.42 for predicting no change", "least_change_taken_as_resolved": "0.95 eV"}}}, "known_limit": "Our DFT code often warns that a k-mesh, which is shifted off Γ, lacks the crystal's symmetry. For 107 bulk crystals with that warning, the HSE06 gaps were within 0.1 eV of VASP's. Its effect on the slabs is untested.", "warnings": ["Nothing tests how far the two crystals would react in time, or whether this interface could be grown. Other faces, endings or oxygen contents can give very different values."], "caution": "Some of these results are doubtful; see the notes after them.", "substrate": {"formula": "BaSnF6", "space_group": "R-3", "lattice_lengths_A": [7.32, 7.32, 7.318], "face": "(10-10)", "cells_in_the_ending": 1, "outer_planes_before_relaxing": "F, F at 0.4 Å, F at 1.1 Å, BaSn at 1.5 Å (the cut goes through a plane of F₂, and leaves it partly filled, with F)", "on_the_relaxed_bare_face": "each element's outermost atom lies at a depth of 0.0 Å for F, 1.4 Å for Sn and 1.6 Å for Ba", "hse06_gap_eV": 7.75, "r2scan_rvv10_gap_without_spin_orbit_coupling_eV": 6.27, "spin_orbit_coupling_included": true, "bare_ionisation_energy_eV": 11.16, "bare_electron_affinity_eV": 3.41}, "film": {"formula": "Ca4As2O", "space_group": "I4/mmm", "lattice_lengths_A": [4.53, 4.53, 15.358], "face": "(001)", "cells_in_the_ending": 1, "outer_planes_before_relaxing": "Ca, As at 0.5 Å, Ca₂O at 2.6 Å", "on_the_relaxed_bare_face": "each element's outermost atom lies at a depth of 0.0 Å for Ca, 0.4 Å for As and 2.4 Å for O", "note": "The lattice lengths are the unstrained crystal's, and the bare levels the strained film's.", "hse06_gap_eV": 1.86, "r2scan_rvv10_gap_without_spin_orbit_coupling_eV": 1.55, "spin_orbit_coupling_included": true, "bare_ionisation_energy_eV": 4.07, "bare_electron_affinity_eV": 2.21}, "fit": "5 cells of Ca₄As₂O(001) on 2 of BaSnF₆(10-10), with [120] along [1-213], in 107.1 Å² and 249 atoms; the film is strained by +2.2% and +2.2% in the plane and −0.8% along its normal", "values": {"valence_offset_eV": 7.49, "conduction_offset_eV": 1.59, "work_of_separation_J_per_m2": 0.79, "shortest_distance_across_A": 2.2, "interface_dipole_eV": 0.39, "alignment": "staggered (type II), with the lower conduction edge in BaSnF₆ and the higher valence edge in Ca₄As₂O"}, "standard_errors": {"valence_offset_eV": 0.2, "conduction_offset_eV": 0.2, "interface_dipole_eV": 0.2}, "definitions": {"valence_offset_eV": "The film's valence edge less the substrate's.", "conduction_offset_eV": "The film's conduction edge less the substrate's.", "work_of_separation_J_per_m2": "The energy to part the interface into two relaxed slabs, with the film still strained.", "shortest_distance_across_A": "The shortest distance between an atom of the substrate and one of the film.", "interface_dipole_eV": "How far joining raises the film's levels against the substrate's, from where a common vacuum level puts them.", "standard_errors": "Rough allowances for tied endings, a field in a slab, charge in r²SCAN's bands or a semimetal's gap on the k-mesh. They aren't statistical, and leave out the method's own error."}, "search": ["the learned potential PET-MAD, with D3's dispersion, relaxed 32 placings, and has a work of separation of 1.13 J/m² for this one", "BaSnF₆ ends, before relaxing and in one cell of its face, in F, F at 0.4 Å, F at 1.1 Å, BaSn at 1.5 Å (the cut goes through a plane of F₂, and leaves it partly filled, with F)", "Ca₄As₂O ends, before relaxing and in one cell of its face, in Ca, As at 0.5 Å, Ca₂O at 2.6 Å"], "other_endings": [], "bonding": "shortest distance across 2.20 Å (Ca–F, the film's atom first); contacts within 1.17 times their covalent radii and 0.7 Å of both atoms' shortest: Ca–F 8.4 per nm² at 2.20–2.54 Å, As–Sn 0.9 per nm² at 2.48 Å, As–Ba 0.9 per nm² at 3.87 Å", "structure": {"cell_A": [[7.318, 7.32, 0.0], [-7.318, 7.32, 0.0], [0.0, 0.0, 56.0]], "symbols": "F F F Ba Sn F F F F F F Ba Sn F F F F F F Ba Sn F F F F F F Ba Sn F F F F F F Ba Sn F F F F F F Ba Sn F F F F F F Ba Sn F F F F F F Ba Sn F F F F F F Ba Sn F F F F F F Ba Sn F F F F F F Ba Sn F F F F F F Ba Sn F F F F F F Ba Sn F F F F F F Ba Sn F F F F F F Ba Sn F F F F F F Ba Sn F F F F F F Ba Sn F F F F F F Ba Sn F F F Ca As Ca Ca O As Ca Ca As Ca Ca O As Ca Ca As Ca Ca O As Ca Ca As Ca Ca O As Ca Ca As Ca Ca O As Ca Ca As Ca Ca O As Ca Ca As Ca Ca O As Ca Ca As Ca Ca O As Ca Ca As Ca Ca O As Ca Ca As Ca Ca O As Ca Ca As Ca Ca O As Ca Ca As Ca Ca O As Ca Ca As Ca Ca O As Ca Ca As Ca Ca O As Ca Ca As Ca Ca O As Ca", "substrate_atoms": 144, "positions_from_the_learned_potential_A": [[4.75, 7.03, 7.02], [0.14, 1.07, 7.37], [0.07, 5.91, 8.09], [-4.91, 7.28, 8.6], [-1.2, 7.38, 8.4], [-2.45, 8.87, 8.87], [-0.14, 10.61, 9.2], [2.46, 4.73, 9.42], [4.92, 6.19, 9.5], [-0.07, 0.45, 10.0], [-4.91, 9.5, 10.08], [-2.41, 10.98, 10.64], [1.2, 3.68, 10.56], [0.05, 12.53, 11.05], [2.44, 6.92, 11.27], [-2.47, 8.41, 11.65], [0.04, 9.93, 11.77], [2.48, 4.05, 12.03], [4.88, 5.83, 12.35], [-0.02, 7.35, 12.72], [-3.66, 7.32, 12.78], [-4.89, 8.82, 13.15], [-2.45, 10.56, 13.38], [0.01, 4.75, 13.77], [2.43, 6.23, 13.87], [-2.43, 7.74, 14.26], [0.01, 2.16, 14.49], [2.44, 3.66, 14.88], [-1.22, 10.98, 14.88], [4.87, 5.16, 15.27], [-0.01, 14.22, 15.5], [-4.87, 8.41, 15.88], [-2.45, 9.89, 15.99], [0.01, 4.08, 16.37], [2.45, 5.82, 16.6], [-2.44, 7.32, 16.99], [-6.1, 7.32, 16.99], [-0.01, 8.82, 17.38], [2.43, 3.24, 17.61], [-2.43, 12.07, 18.0], [-0.01, 13.55, 18.1], [-4.87, 7.74, 18.49], [-2.43, 9.48, 18.72], [0.0, 10.98, 19.1], [3.66, 3.66, 19.1], [2.43, 5.16, 19.49], [4.87, 6.9, 19.72], [0.01, 1.09, 20.11], [2.43, 2.57, 20.21], [-2.43, 11.4, 20.6], [-0.02, 5.76, 20.88], [-4.9, 7.34, 21.06], [-1.21, 7.3, 21.18], [-2.39, 8.79, 21.71], [0.15, 10.61, 21.78], [2.29, 4.63, 22.37], [4.8, 6.29, 22.32], [-0.01, 0.36, 22.76], [-4.89, 9.27, 23.06], [-2.56, 11.04, 23.17], [1.27, 3.47, 23.62], [-0.26, 12.47, 23.68], [2.45, 6.95, 23.92], [-2.26, 8.13, 26.5], [-0.3, 9.82, 24.2], [2.69, 3.89, 24.9], [4.93, 5.76, 25.01], [0.04, 14.36, 25.47], [3.74, 7.31, 25.35], [-4.99, 7.15, 26.79], [2.68, 6.22, 26.6], [-0.11, 9.69, 26.78], [-2.57, 7.03, 7.02], [0.14, 8.39, 7.37], [0.07, 13.23, 8.09], [2.41, 7.28, 8.6], [6.12, 7.38, 8.4], [4.87, 8.87, 8.87], [-0.14, 3.29, 9.2], [2.46, 12.05, 9.42], [-2.4, 6.19, 9.5], [-0.07, 7.77, 10.0], [2.41, 9.5, 10.08], [-2.41, 3.66, 10.64], [1.2, 11.0, 10.56], [0.05, 5.21, 11.05], [-4.88, 6.92, 11.27], [4.85, 8.41, 11.65], [0.04, 2.61, 11.77], [2.48, 11.37, 12.03], [-2.44, 5.83, 12.35], [-0.02, 0.03, 12.72], [3.65, 7.32, 12.78], [2.43, 8.82, 13.15], [-2.45, 3.24, 13.38], [0.01, 12.07, 13.77], [-4.89, 6.23, 13.87], [4.89, 7.74, 14.26], [0.01, 9.48, 14.49], [2.44, 10.98, 14.88], [-1.22, 3.66, 14.88], [-2.45, 5.16, 15.27], [-0.01, 6.9, 15.5], [2.45, 8.41, 15.88], [-2.45, 2.57, 15.99], [0.01, 11.4, 16.37], [-4.87, 5.82, 16.6], [4.88, 7.32, 16.99], [1.22, 7.32, 16.99], [-0.01, 1.5, 17.38], [2.43, 10.56, 17.61], [-2.43, 4.75, 18.0], [-0.01, 6.23, 18.1], [2.45, 7.74, 18.49], [4.89, 9.48, 18.72], [0.0, 3.66, 19.1], [3.66, 10.98, 19.1], [-4.89, 5.16, 19.49], [-2.45, 6.9, 19.72], [0.01, 8.41, 20.11], [2.43, 9.89, 20.21], [-2.43, 4.08, 20.6], [-0.0, 13.15, 20.88], [2.43, 7.31, 21.09], [6.09, 7.34, 21.21], [4.86, 8.83, 21.65], [-0.08, 3.14, 22.22], [-4.94, 5.01, 22.7], [-2.42, 6.25, 22.36], [0.02, 7.63, 22.71], [2.48, 9.68, 23.22], [-2.45, 3.78, 23.3], [1.08, 11.03, 23.44], [0.03, 4.92, 24.19], [-2.87, 5.91, 25.14], [4.97, 8.51, 24.41], [0.34, 2.28, 24.9], [1.64, 11.57, 25.27], [-0.94, 5.62, 26.96], [0.13, 7.45, 25.4], [-3.02, 6.24, 27.08], [2.59, 8.86, 25.88], [-3.66, 4.31, 27.11], [5.03, 7.54, 26.86], [4.49, 6.56, 48.98], [1.55, 8.02, 48.59], [2.28, 5.83, 46.5], [3.75, 8.75, 46.5], [4.48, 6.56, 46.55], [1.55, 8.02, 44.44], [4.48, 6.56, 43.91], [1.55, 8.02, 41.5], [4.48, 6.56, 40.97], [3.75, 8.75, 38.89], [2.29, 5.83, 38.9], [1.56, 8.02, 38.89], [-1.37, 9.49, 36.82], [1.56, 8.02, 36.29], [4.48, 6.56, 33.88], [1.55, 8.02, 33.35], [2.28, 5.83, 31.35], [3.74, 8.8, 31.16], [4.46, 6.55, 31.26], [1.52, 7.92, 29.22], [-1.7, 9.63, 28.29], [3.02, 10.95, 48.98], [0.09, 12.41, 48.59], [0.82, 10.22, 46.5], [-5.03, 5.82, 46.5], [3.02, 10.95, 46.55], [0.09, 12.41, 44.44], [3.02, 10.95, 43.91], [0.09, 12.41, 41.5], [3.02, 10.95, 40.97], [-5.03, 5.83, 38.89], [0.82, 10.22, 38.9], [0.09, 12.41, 38.89], [4.48, 6.56, 36.82], [0.09, 12.41, 36.29], [3.02, 10.95, 33.88], [0.09, 12.41, 33.35], [0.83, 10.2, 31.21], [-5.11, 5.75, 31.27], [3.0, 10.94, 31.57], [-0.02, 12.43, 29.06], [4.28, 6.41, 28.72], [0.1, 5.09, 48.98], [-2.84, 6.56, 48.59], [-2.11, 4.36, 46.5], [-0.64, 7.29, 46.5], [0.09, 5.09, 46.55], [-2.84, 6.56, 44.44], [0.09, 5.09, 43.91], [-2.84, 6.56, 41.5], [0.09, 5.09, 40.97], [-0.64, 7.29, 38.89], [-2.1, 4.36, 38.9], [-2.84, 6.56, 38.89], [-5.76, 8.02, 36.82], [-2.84, 6.56, 36.29], [0.09, 5.09, 33.88], [-2.84, 6.56, 33.35], [-2.13, 4.3, 31.21], [-0.58, 7.32, 31.29], [0.09, 5.08, 31.32], [-2.89, 6.74, 29.5], [-5.72, 8.17, 28.85], [-1.37, 9.48, 48.98], [3.01, 3.63, 48.59], [-3.57, 8.75, 46.5], [-2.11, 11.68, 46.5], [-1.37, 9.48, 46.55], [3.02, 3.63, 44.44], [-1.37, 9.48, 43.91], [3.02, 3.63, 41.5], [-1.37, 9.49, 40.97], [-2.1, 11.68, 38.89], [-3.57, 8.75, 38.9], [3.02, 3.63, 38.89], [0.09, 5.09, 36.82], [3.02, 3.63, 36.29], [-1.37, 9.49, 33.88], [3.02, 3.63, 33.35], [-3.56, 8.83, 31.42], [-2.06, 11.68, 31.28], [-1.36, 9.49, 31.53], [3.04, 3.58, 29.27], [0.3, 4.85, 28.72], [-5.76, 8.02, 48.98], [-1.38, 2.17, 48.59], [6.68, 7.29, 46.5], [0.82, 2.9, 46.5], [-5.76, 8.02, 46.55], [-1.37, 2.17, 44.44], [-5.76, 8.02, 43.91], [-1.37, 2.17, 41.5], [-5.76, 8.02, 40.97], [0.82, 2.9, 38.89], [6.68, 7.29, 38.9], [-1.37, 2.16, 38.89], [3.02, 10.95, 36.82], [-1.37, 2.16, 36.29], [-5.76, 8.02, 33.88], [-1.37, 2.17, 33.35], [6.66, 7.29, 31.24], [0.82, 2.89, 31.4], [-5.74, 8.0, 31.35], [-1.13, 2.17, 29.26], [1.81, 10.45, 27.5]], "relaxed_positions_A": [[4.75, 7.03, 7.02], [0.14, 1.07, 7.37], [0.07, 5.91, 8.09], [-4.91, 7.28, 8.6], [-1.2, 7.38, 8.4], [-2.45, 8.87, 8.87], [-0.14, 10.61, 9.2], [2.46, 4.73, 9.42], [4.92, 6.19, 9.5], [-0.07, 0.45, 10.0], [-4.91, 9.5, 10.08], [-2.41, 10.98, 10.64], [1.2, 3.68, 10.56], [0.05, 12.53, 11.05], [2.44, 6.92, 11.27], [-2.47, 8.41, 11.65], [0.04, 9.93, 11.77], [2.48, 4.05, 12.03], [4.88, 5.83, 12.35], [-0.02, 7.35, 12.72], [-3.66, 7.32, 12.78], [-4.89, 8.82, 13.15], [-2.45, 10.56, 13.38], [0.01, 4.75, 13.77], [2.43, 6.23, 13.87], [-2.43, 7.74, 14.26], [0.01, 2.16, 14.49], [2.44, 3.66, 14.88], [-1.22, 10.98, 14.88], [4.87, 5.16, 15.27], [-0.01, 14.22, 15.5], [-4.87, 8.41, 15.88], [-2.45, 9.89, 15.99], [0.01, 4.08, 16.37], [2.45, 5.82, 16.6], [-2.44, 7.32, 16.99], [-6.1, 7.32, 16.99], [-0.01, 8.82, 17.38], [2.43, 3.24, 17.61], [-2.43, 12.07, 18.0], [-0.01, 13.55, 18.1], [-4.87, 7.74, 18.49], [-2.43, 9.48, 18.72], [0.0, 10.98, 19.1], [3.66, 3.66, 19.1], [2.43, 5.16, 19.49], [4.87, 6.9, 19.72], [0.01, 1.09, 20.11], [2.43, 2.57, 20.21], [-2.43, 11.4, 20.6], [-0.01, 5.78, 20.81], [-4.9, 7.32, 21.16], [-1.21, 7.29, 21.2], [-2.41, 8.78, 21.7], [0.11, 10.64, 21.73], [2.28, 4.63, 22.29], [4.8, 6.25, 22.28], [0.03, 0.35, 22.73], [-4.92, 9.31, 22.97], [-2.58, 11.05, 23.24], [1.2, 3.49, 23.53], [-0.27, 12.49, 23.67], [2.46, 7.0, 23.8], [-2.2, 8.12, 26.57], [-0.34, 9.83, 24.14], [2.62, 3.87, 24.82], [4.84, 5.76, 24.95], [-0.04, 14.36, 25.66], [3.64, 7.3, 25.35], [-4.96, 7.15, 26.71], [2.37, 6.2, 26.35], [-0.1, 9.74, 26.76], [-2.57, 7.03, 7.02], [0.14, 8.39, 7.37], [0.07, 13.23, 8.09], [2.41, 7.28, 8.6], [6.12, 7.38, 8.4], [4.87, 8.87, 8.87], [-0.14, 3.29, 9.2], [2.46, 12.05, 9.42], [-2.4, 6.19, 9.5], [-0.07, 7.77, 10.0], [2.41, 9.5, 10.08], [-2.41, 3.66, 10.64], [1.2, 11.0, 10.56], [0.05, 5.21, 11.05], [-4.88, 6.92, 11.27], [4.85, 8.41, 11.65], [0.04, 2.61, 11.77], [2.48, 11.37, 12.03], [-2.44, 5.83, 12.35], [-0.02, 0.03, 12.72], [3.65, 7.32, 12.78], [2.43, 8.82, 13.15], [-2.45, 3.24, 13.38], [0.01, 12.07, 13.77], [-4.89, 6.23, 13.87], [4.89, 7.74, 14.26], [0.01, 9.48, 14.49], [2.44, 10.98, 14.88], [-1.22, 3.66, 14.88], [-2.45, 5.16, 15.27], [-0.01, 6.9, 15.5], [2.45, 8.41, 15.88], [-2.45, 2.57, 15.99], [0.01, 11.4, 16.37], [-4.87, 5.82, 16.6], [4.88, 7.32, 16.99], [1.22, 7.32, 16.99], [-0.01, 1.5, 17.38], [2.43, 10.56, 17.61], [-2.43, 4.75, 18.0], [-0.01, 6.23, 18.1], [2.45, 7.74, 18.49], [4.89, 9.48, 18.72], [0.0, 3.66, 19.1], [3.66, 10.98, 19.1], [-4.89, 5.16, 19.49], [-2.45, 6.9, 19.72], [0.01, 8.41, 20.11], [2.43, 9.89, 20.21], [-2.43, 4.08, 20.6], [-0.01, 13.17, 20.82], [2.43, 7.32, 21.18], [6.09, 7.35, 21.24], [4.85, 8.83, 21.64], [-0.13, 3.18, 22.1], [-4.94, 5.0, 22.63], [-2.43, 6.22, 22.32], [0.03, 7.63, 22.69], [2.46, 9.7, 23.1], [-2.48, 3.78, 23.53], [1.05, 11.04, 23.41], [-0.02, 4.97, 24.08], [-2.82, 6.01, 25.07], [4.94, 8.47, 24.42], [0.18, 2.32, 24.74], [1.68, 11.55, 25.19], [-0.94, 5.55, 26.89], [0.08, 7.48, 25.47], [-3.01, 6.21, 27.06], [2.53, 8.91, 25.77], [-3.62, 4.27, 26.84], [4.89, 7.44, 26.88], [4.54, 6.52, 48.92], [1.6, 7.99, 48.53], [2.33, 5.79, 46.45], [3.8, 8.72, 46.45], [4.53, 6.52, 46.49], [1.6, 7.99, 44.38], [4.53, 6.53, 43.85], [1.6, 7.99, 41.44], [4.53, 6.53, 40.91], [3.8, 8.72, 38.84], [2.34, 5.79, 38.84], [1.6, 7.99, 38.84], [-1.32, 9.45, 36.76], [1.61, 7.99, 36.23], [4.53, 6.53, 33.82], [1.6, 7.99, 33.3], [2.32, 5.79, 31.3], [3.77, 8.77, 31.1], [4.52, 6.53, 31.2], [1.54, 7.89, 29.14], [-1.54, 9.53, 28.43], [3.07, 10.92, 48.92], [0.14, 12.38, 48.53], [0.87, 10.19, 46.45], [-4.98, 5.79, 46.45], [3.07, 10.92, 46.49], [0.14, 12.38, 44.38], [3.07, 10.92, 43.85], [0.14, 12.38, 41.44], [3.07, 10.92, 40.91], [-4.98, 5.79, 38.84], [0.87, 10.19, 38.84], [0.14, 12.38, 38.84], [4.53, 6.53, 36.76], [0.14, 12.38, 36.23], [3.07, 10.92, 33.82], [0.14, 12.38, 33.3], [0.89, 10.17, 31.17], [-5.06, 5.71, 31.25], [3.06, 10.9, 31.51], [0.06, 12.46, 29.03], [4.43, 6.36, 28.82], [0.15, 5.06, 48.92], [-2.79, 6.53, 48.53], [-2.06, 4.33, 46.45], [-0.59, 7.26, 46.45], [0.14, 5.06, 46.49], [-2.79, 6.53, 44.38], [0.14, 5.06, 43.85], [-2.79, 6.53, 41.44], [0.14, 5.06, 40.91], [-0.59, 7.26, 38.84], [-2.06, 4.33, 38.84], [-2.79, 6.53, 38.84], [-5.72, 7.99, 36.76], [-2.79, 6.53, 36.23], [0.14, 5.06, 33.82], [-2.79, 6.53, 33.3], [-2.08, 4.25, 31.18], [-0.53, 7.28, 31.25], [0.13, 5.05, 31.26], [-2.85, 6.62, 29.49], [-5.64, 8.14, 28.86], [-1.32, 9.45, 48.92], [3.06, 3.6, 48.53], [-3.52, 8.72, 46.45], [-2.06, 11.65, 46.45], [-1.32, 9.45, 46.49], [3.07, 3.6, 44.38], [-1.32, 9.45, 43.85], [3.07, 3.6, 41.44], [-1.32, 9.46, 40.91], [-2.06, 11.65, 38.84], [-3.52, 8.72, 38.84], [3.07, 3.6, 38.84], [0.14, 5.06, 36.76], [3.07, 3.6, 36.23], [-1.32, 9.45, 33.82], [3.07, 3.6, 33.3], [-3.51, 8.8, 31.37], [-2.01, 11.65, 31.26], [-1.31, 9.47, 31.37], [3.11, 3.57, 29.2], [0.33, 4.86, 28.68], [-5.71, 7.99, 48.92], [-1.33, 2.13, 48.53], [6.73, 7.26, 46.45], [0.87, 2.86, 46.45], [-5.71, 7.99, 46.49], [-1.32, 2.13, 44.38], [-5.71, 7.99, 43.85], [-1.32, 2.13, 41.44], [-5.71, 7.99, 40.91], [0.87, 2.87, 38.84], [6.73, 7.26, 38.84], [-1.32, 2.13, 38.84], [3.07, 10.92, 36.76], [-1.32, 2.13, 36.23], [-5.71, 7.99, 33.82], [-1.32, 2.14, 33.3], [6.72, 7.29, 31.21], [0.87, 2.87, 31.33], [-5.68, 7.98, 31.3], [-1.06, 2.12, 29.15], [1.84, 10.46, 27.48]], "largest_force_eV_per_A": 0.041}, "notes_on_the_results": {"warnings": ["BaSnF₆'s bare levels, and so the dipole, are those of its partly filled plane, and may be far from a real surface's. So may the line-up, where the crystals hardly bond.", "In r²SCAN's narrower gaps the two crystals' bands overlap, so charge that passes between them may make the offsets too small.", "The joined cell has rearranged, moving an atom of F in BaSnF₆ by 3.1 Å and an atom of Ca in Ca₄As₂O by 1.7 Å, and another search could end elsewhere.", "The crystals have begun to react or mix, and the values include that. These atoms have lost at least half of their shortest bonds to their own crystal, and are bonded to the other: 1 F of BaSnF₆ (from Sn to Ca) and 1 Ca of Ca₄As₂O (from O to F)."]}, "run_times": ["structure search with the learned potential PET-MAD and D3 (249 atoms): 817 s on 16 vCPUs (Intel Xeon).", "r²SCAN+rVV10 potentials and edges of a bulk crystal in our DFT code, 2 runs (7 to 8 atoms): 5 to 6 s each on 16 vCPUs (AMD EPYC).", "HSE06 band edges of a bulk crystal in our DFT code, 2 runs (7 to 8 atoms): 8 to 9 s each on 16 vCPUs (AMD EPYC).", "r²SCAN+rVV10 relaxation of a slab in our DFT code, 3 runs (105 to 249 atoms): 87 to 1,289 s each on 16 vCPUs (AMD EPYC).", "r²SCAN+rVV10 single point of a slab in our DFT code, 3 runs (105 to 249 atoms): 93 to 411 s each on 16 vCPUs (Intel Xeon)."]}